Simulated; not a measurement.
{"formula": "CuOsF7", "space_group": "Imma", "property": "orbital make-up of the electronic states", "method": {"name": "r²SCAN+U (U = 3 eV on Cu), with Löwdin's projections of the states", "program": "our DFT code", "known_error": "In our tests on eleven compounds of Cr to Ni, VASP's U, which acts on other orbitals than our DFT code's, gave the d states 1 to 9 points more of the valence edge, in one made the lowest empty state another band's, and moved the d states' centre up by up to 0.4 eV and the anion's p down by up to 0.6 in the five where those were compared, while another choice of orbitals often changes a share by 10 to 60% of itself."}, "notes": ["Our DFT code projects the states on free atoms' orbitals, made orthogonal by Löwdin's method, and our own script averages over energy, so counts and shares are approximate.", "A shell's centre is the mean energy of the middle 80% of its filled states, over all its element's atoms, and its marks are the means around their 10% and 90% points. Its count includes its share of the bonds, so a formally empty shell has one too.", "What a shell has below the lowest energy that is counted, as in the 2s bands of N, O and F, is left out, so its count can be short.", "Energies are from the valence-band top, and states are counted down to −12 eV. A shell may have gaps between its marks, so its centre is a mean and needn't be a level. Weight in a distant band can pull a mark far out, and the centre too.", "The U lowers the filled states of the shell that it acts on and raises the empty ones, so these figures depend on its size.", "The shares of the highest filled and the lowest empty state are means over any states that are degenerate with them. Those within 0.3 eV can differ, since a flatter band nearby can outweigh that state.", "The rest of the states lies in shells that aren't named, such as most elements' outer s, or in no orbital, as between the atoms. Most metals' empty p shells aren't projected on, so their neighbours' counts and shares take in part of that weight.", "These states are calculated without spin–orbit coupling, which would split Os 5d.", "The remaining notes are on the crystal's structure and ground state.", "With spin–orbit coupling a gap in r²SCAN+U is usually too narrow, so it needn't be nearer the real one than the gap without.", "The magnetic orders were compared without spin–orbit coupling, which is strong on Os, and can change which is lowest.", "r²SCAN+U can choose the wrong magnetic order, or give one to a crystal that really has none."], "caution": "The crystal's structure or ground state is in some doubt; see the notes after the results.", "values": {"filled_shells": {"Cu 3d": {"electrons_per_atom": 9.1, "centre_eV": -3.75, "lower_mark_eV": -6.2, "upper_mark_eV": -1.9}, "Os 5d": {"electrons_per_atom": 5.0, "centre_eV": -4.37, "lower_mark_eV": -7.3, "upper_mark_eV": -0.1}, "F 2p": {"electrons_per_atom": 5.5, "centre_eV": -4.09, "lower_mark_eV": -6.6, "upper_mark_eV": -2.2}}, "shares_within_0.3_eV_of_the_valence_band_top_percent": {"Os 5d": 51, "F 2p": 46, "Cu 3d": 1, "the rest": 2}, "shares_within_0.3_eV_of_the_conduction_band_bottom_percent": {"Os 5d": 47, "Cu 3d": 27, "F 2p": 22, "the rest": 4}, "shares_of_the_highest_filled_state_percent": {"Os 5d": 51, "F 2p": 46, "Cu 3d": 1, "the rest": 2}, "shares_of_the_lowest_empty_state_percent": {"Os 5d": 38, "Cu 3d": 38, "F 2p": 18, "the rest": 6}}, "structure": {"cell": {"a": 7.041, "b": 11.169, "c": 6.938}, "sites": [["Cu", "4c", 0.25, 0.25, 0.25], ["Os", "4a", 0, 0, 0], ["F", "4e", 0, 0.25, 0.3301], ["F", "8h", 0, 0.0291, 0.7354], ["F", "16j", 0.1893, 0.1195, 0.0366]], "relaxed_in": "r²SCAN+U (U = 3 eV on Cu)", "starting_structure": "a guess, made by putting other elements into another crystal's structure, and relaxing or resizing it with learned potentials"}, "ground_state": {"method": "r²SCAN+U", "program": "our DFT code", "energy_above_hull_meV_per_atom": 4, "magnetic_order": "antiferromagnetic"}, "notes_on_the_results": {"notes": ["The remaining notes are on the crystal's structure and ground state.", "In rougher runs, whose k-points may differ, another magnetic order lies only 1.4 meV per Cu or Os atom above the one that is given, and has a gap in r²SCAN+U that is about 0.3 eV narrower.", "In its magnetic order, a distortion strains the crystal by up to 0.5% and shifts atoms by up to 0.02 Å, which is averaged out in the structure that is given.", "The electrons with a U may settle in several states, and this is the lowest that a search found in this cell.", "The crystal has moments on Os, which has no U, and in our tests on such compounds the gap in r²SCAN+U was typically a third of HSE06's."]}, "run_times": {"this_property": ["Our DFT code, r²SCAN+U single point with density of states (18 atoms, 5×5×5 k-mesh, 10×10×10 k-mesh for the density of states, spin-polarised): 16 min on 16 vCPUs (Intel Xeon)."]}}